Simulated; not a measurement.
{"series": "Adsorption of single atoms on AlN(0001), with three F for every four top Al atoms", "what_changes": "the element", "about": "These values are gathered from the members' own records, and the series may have further members that aren't given here. A pair of members is compared in the methods that have both. The methods disagree on it if two put it in opposite orders, each by more than any stated margin, and it's otherwise too close to tell if one is within that margin. Signs are counted likewise. A percentage is null where the mean size is within the margin. Agreement between methods doesn't show that they're right.", "quantities": [{"quantity": "adsorption energy, in eV", "methods_and_checks": ["Plane-wave PAW DFT, with one adsorbate in a periodic slab's cell. A learned potential proposed the poses, r²SCAN+rVV10 relaxed the best, and the other functionals took its lowest structure, which they relaxed again on metals and left as it was elsewhere, so another form may be lower in them. Each value is for the lowest structure found in which the adsorbate stays whole, counted from the clean slab and the free adsorbate, and is negative for binding. A member that reacted in every start, or in effect in its lowest structure, is missing. Reactions weren't searched for and no barrier was calculated, so a member with no remark on a lower product may be only metastable too. Members can also differ in their cell, as each one's coverage shows, and unlike surfaces in their slab's thickness and in how fully they're ended."], "members": [{"member": "H", "note": "1.0 per nm²; H bonded to the surface's N at 1.03 Å, with 1 Al–N and 1 Al–F bonds of the slab opened; its class is unchecked against measurements", "r²SCAN+rVV10": -0.84, "rev-vdW-DF2": -0.94, "RPBE-D3": -0.9, "HSE06-D3": -0.68, "ωB97M-V": -0.53}, {"member": "N", "note": "1.0 per nm²; N bonded to the surface's Al at 1.89 Å, with 1 Al–N bond of the slab opened, reaching below the outermost atoms; its class is unchecked against measurements", "r²SCAN+rVV10": -2.51, "rev-vdW-DF2": -2.69, "RPBE-D3": -2.36, "HSE06-D3": -2.46, "ωB97M-V": -2.36}, {"member": "F", "note": "1.0 per nm²; F bonded to the surface's Al at 1.95 Å, with 1 Al–N and 3 Al–F bonds of the slab opened; its class is unchecked against measurements", "r²SCAN+rVV10": -3.07, "rev-vdW-DF2": -3.06, "RPBE-D3": -2.66, "HSE06-D3": -2.61, "ωB97M-V": -2.75}, {"member": "Cl", "note": "1.0 per nm²; Cl bonded to the surface's Al at 2.47 Å, with 1 Al–N and 4 Al–F bonds of the slab opened; its class is unchecked against measurements", "r²SCAN+rVV10": -1.76, "rev-vdW-DF2": -1.6, "RPBE-D3": -1.35, "HSE06-D3": -1.47, "ωB97M-V": -1.44}], "agreement": {"margin": 0.05, "all methods": {"on_each_member's_sign": {"agree": 4, "disagree": 0}, "on_each_pair's_order": {"agree": 6, "disagree": 0}}, "rev-vdW-DF2 against r²SCAN+rVV10": {"on_each_member's_sign": {"agree": 4, "disagree": 0}, "on_each_pair's_order": {"agree": 6, "disagree": 0}, "mean_difference": -0.0275, "mean_absolute_difference_as_percent_of_the_mean_size": 5.5, "mean_absolute_difference_in_changes_between_members_as_percent_of_their_mean_size": 15.2}, "RPBE-D3 against r²SCAN+rVV10": {"on_each_member's_sign": {"agree": 4, "disagree": 0}, "on_each_pair's_order": {"agree": 6, "disagree": 0}, "mean_difference": 0.227, "mean_absolute_difference_as_percent_of_the_mean_size": 12.6, "mean_absolute_difference_in_changes_between_members_as_percent_of_their_mean_size": 22.4}, "HSE06-D3 against r²SCAN+rVV10": {"on_each_member's_sign": {"agree": 4, "disagree": 0}, "on_each_pair's_order": {"agree": 6, "disagree": 0}, "mean_difference": 0.24, "mean_absolute_difference_as_percent_of_the_mean_size": 11.7, "mean_absolute_difference_in_changes_between_members_as_percent_of_their_mean_size": 18.3}, "ωB97M-V against r²SCAN+rVV10": {"on_each_member's_sign": {"agree": 4, "disagree": 0}, "on_each_pair's_order": {"agree": 6, "disagree": 0}, "mean_difference": 0.275, "mean_absolute_difference_as_percent_of_the_mean_size": 13.4, "mean_absolute_difference_in_changes_between_members_as_percent_of_their_mean_size": 7.0}}}]}